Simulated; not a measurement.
{"film": "amorphous Ga–Zn oxide (Ga:Zn = 5:1)", "defect": "one added O", "series": "Added O atoms in amorphous Ga–Zn oxide (Ga:Zn = 5:1), from site to site", "method": "Plane-wave PAW DFT in our DFT code, at the one k-point (¼, ¼, ¼) and at the film's own fixed lattice. r²SCAN found the structures, with the middle of a smooth cutoff at 330 eV in the searches and then at 540 eV. HSE06, DD-PBE0 and HISS are single points at those structures, at 510 eV. DD-PBE0 has 1/ε∞ = 0.309 of exact exchange, by the film's calculated ε∞, and HISS is a double range-separated hybrid. An even number of electrons was relaxed without spin, and then tested for a lower magnetic state in r²SCAN, but in the hybrids only at a peroxide's saddles with a narrow gap. \"HSE06, relaxed\" is no single point, but has each structure converged again in HSE06. At each charge DFT relaxed starting structures about the site. Where a first round of those gave a form of the wanted sort, with an even number of electrons, a learned potential proposed more. The lowest form of that sort was taken, which needn't be the lowest in the cell. Where hops were searched, it then settled, step by step, into any lower minimum that it reaches with its charge kept, either over less than 0.2 eV or, if that minimum is no hop away, by a way no higher than its lowest hop. The film wasn't annealed about it. At −2 the added O is an oxide ion like the rest, and is taken to be the one that is left over when all O are matched to the perfect film's sites by the least movement. At 0 two O are bonded, as a peroxide. The first starts lay within about 3.5 Å of the chosen O, and were followed wherever they relaxed to. The charge −1, which has one hole within 4.2 Å of the added O, was searched from their forms. A single hole counts as trapped if two atoms have at least 0.45 of its spin in r²SCAN, by Hirshfeld's moments. r²SCAN tends to spread a hole, and to distort the film too little about it. It may find none where a hybrid would, and the hybrids' single points may bind one too weakly. That, or a missed form, would make the correlation energy U too low. So a hole was also relaxed in HSE06 directly, with the metals pushed back from one O near the defect, and the spin set there. It began from r²SCAN's lowest minimum, or from the form with no hole, and r²SCAN's starts may include its result. In \"HSE06, relaxed\", levels and comparisons between sites take the lower of the two forms, unless that hole went over 4.2 Å away. Where it's over 0.1 eV the lower, those comparisons leave out the other methods' values that involve this charge, as a film's means always do. They leave out those values in every method where HSE06's hole didn't stay at the defect, and r²SCAN's lies over 0.2 eV above one that spread or went elsewhere. A hop moves the defect by over 1.5 Å, or changes which anions are bonded to each other. It keeps its charge all the way, and in r²SCAN has a barrier back of at least 0.15 eV. Ways on which the charge leaves for a band weren't aimed at, and don't count. An oxide ion often moves by pushing on the next, so any O within 3 Å of it may make that move. But where the spare's own place moves no more than 1.5 Å, it's called a rearrangement, and isn't ranked among the ion's hops. A peroxide's paths were searched without spin, so a lower one on which its two holes part would be missed. A hop's barrier is r²SCAN's highest saddle over the start, with no zero-point energy or correction for images. Where it has several, those within 0.1 eV of that one were tested too, and some lower ones, as where its prefactor is large. So was every saddle at which a peroxide's bond is over 1.6 Å long, or shared with a third O, as the hybrids raise those. Its rate adds the waiting time over any of them that lengthens the wait by a quarter or more in some method. An untested one may still be the slowest. A rate is along that one way, and counts no time in any minimum but the start. A hop's end may fall further. A single hop may be undone, so these aren't the activation energies of diffusion. Climbing-image nudged elastic bands (NEBs) ran towards the likeliest neighbouring minima. A saddle was sought at each hump, and any that converged was relaxed down both sides, until saddles, or NEBs with no hump, joined the two ends, or a few rounds had run. The lowest hops found are given, with each sort of end in turn. Rates are from harmonic transition-state theory with quantum modes and no thermal expansion, times Skodje and Truhlar's tunnelling factor for a parabolic barrier. A prefactor is one saddle's rate divided by exp(−barrier/kT), so it includes the zero-point energy, which the barrier leaves out. Every method's rate has r²SCAN's prefactor, in which any other mode within 15 cm⁻¹ of zero counts as 15. The modes are the whole cell's, at the lower cutoff. Structures and charges are r²SCAN's. A way that was still unjoined after a few rounds of NEBs was dropped, unless those put it under every joined hop, in which case more were run. In, Ga and Zn count as bonded to O, F or N within 2.65, 2.35 and 2.5 Å, and to Cl within 0.35 more. Two anions are bonded within 2.1 Å, or 2.3 with Cl. A metal's count of O leaves out an added O₂. Its bond to O is broken or made if it passes that length by 0.15 Å on both sides.", "film's_making": "The film is modelled by 8 cubic, periodic and stoichiometric cells of 174 atoms, with no surface and no hydrogen of their own. A learned potential cooled each from a melt, at 10 K/ps from 1,900 to 700 K, at no pressure. r²SCAN relaxed the cells to zero pressure, though a cube keeps a shear stress of about 1 GPa, and aged them: it put a vacancy (neutral, and +2) or a proton at each O, or a hydride beside each metal atom, relaxed, undid that and relaxed again, and kept any form that was over 0.04 eV lower with no O–O or metal–metal bond. A wider search can still find lower ones. A sputtered or ALD film isn't made so, and its structure may differ.", "known_errors": "At 14 sites of seven such defects in two compositions, r²SCAN's search was repeated with about twice the starts and paths. Two, of F and Cl in an O's place, found lower starts and hadn't ended. Of the others' 14 lowest barriers, eight stayed within 0.05 eV, and six fell, by 3 to 23%, so a lower hop is often missed. Converged again in cells four times as large, in r²SCAN at the lower cutoff, 13 barriers moved by 0.06 eV (root mean square; 4% of their mean), and one of them by about 20%. Another, which moves 26 atoms, didn't converge there. At the same structures, 94 r²SCAN barriers, none of them O₂'s, differed in VASP by 0.05 eV (root mean square; 4% of their mean), and the oxide ion's by 9%. Against the RPA at the same structures, 131 barriers of F, Cl, N₂ and the oxide ion differed by 8% in r²SCAN, 4% in HSE06, 5% in DD-PBE0 and 14% in HISS (root mean squares, over their mean of 1.3 eV). But 31 of a peroxide were on average 5% under the RPA's in r²SCAN, and 28% over it in HSE06, 33% in DD-PBE0 and 55% in HISS. These defects' prefactors weren't tested, and nor was the harmonic approximation.", "lab_check": "We know of no measured barrier or rate that is surely this defect's, so these values are unchecked.", "cell": {"atoms": "Ga60 Zn12 O102", "side_Å": 12.78, "film's_density_g/cm³": 5.2}, "site": "cell 6, site 141, an O that was chosen at random, apart from its cell's others", "charges": [{"charge": "−2", "start": {"it_is": "an oxide ion", "its_anions": [{"atom": "O", "its_metals_(and_how_many_O_each_has)": "Ga at 1.85 Å (5 O), Ga at 1.86 Å (5 O), Zn at 1.88 Å (5 O)", "Bader_charge_e": -1.31}]}, "other_charges'_lowest_forms,_with_electrons_at_the_conduction_edge": {"0": {"away_Å": 3.5, "over_this_start,_with_that_move_but_no_barrier_eV": {"r²SCAN": 2.11, "HSE06": 2.63, "DD-PBE0": 3.78, "HISS": 3.64, "HSE06, relaxed": 2.66}}, "−1": {"away_Å": 0.1, "over_this_start,_with_that_move_but_no_barrier_eV": {"r²SCAN": 1.4, "HSE06": 1.79, "DD-PBE0": 2.34, "HISS": 2.22, "HSE06, relaxed": 1.8}}}, "search": "22 relaxations at neighbouring places, 22 NEBs and 27 saddles, some of which may be the same", "hops": [{"hop": "the spare oxide ion moves on", "the_spare's_place_moves,_whichever_O_takes_it,_by_Å": 5.6, "saddles_on_the_way": 3, "film's_change": {"furthest_move": "O by 2.45 Å", "move_over_0.5_Å": "5 O", "bonds_broken": "7 Ga–O", "bonds_made": "7 Ga–O and 1 Zn–O"}, "saddle": {"its_unstable_mode_moves_most": "O", "moving_O's_metals": "Ga at 1.84 Å (5 O), Ga at 1.86 Å (5 O)", "atoms_within_3.5_Å_of_the_moving_O_xyz": "O 0.00 0.00 0.00; Ga 0.82 1.65 0.03; Ga -0.37 -1.78 -0.38; Ga -1.53 0.82 -1.64; O -0.79 2.32 -0.73; O -1.00 -1.90 1.50; O -1.68 -1.08 -1.70; Ga -0.81 -0.37 2.47; Ga -1.79 2.17 0.87; O -0.01 2.44 1.66; O 2.48 1.36 0.87; O 2.31 0.34 -1.95; O 1.07 -0.17 2.85; O 1.12 -2.47 -1.39; O -2.23 0.75 2.03; O -0.24 1.19 -3.15; Ga 3.37 0.41 -0.42; O 3.20 -1.24 0.49; Ga 2.32 -1.40 2.17", "imaginary_wavenumber_cm⁻¹": 132}, "end": {"it_is": "an oxide ion", "its_anions": [{"atom": "O", "its_metals_(and_how_many_O_each_has)": "Ga at 1.89 Å (5 O), Ga at 1.92 Å (5 O), Ga at 1.93 Å (5 O)", "Bader_charge_e": -1.35}]}, "end_over_the_start_eV": {"r²SCAN": -0.08, "HSE06": -0.14, "DD-PBE0": -0.17, "HISS": -0.21, "HSE06, relaxed": -0.15}, "barrier_eV": {"r²SCAN": 0.72, "HSE06": 0.75, "DD-PBE0": 0.8, "HISS": 0.89, "HSE06, relaxed": 0.76}, "barrier's_range_across_methods": {"eV": 0.17, "percent_of_their_mean": 21}, "zero-point_change_eV": -0.07, "other_saddles_that_slow_it": [{"over_r²SCAN's_highest_eV": {"r²SCAN": -0.05, "HSE06": -0.06, "DD-PBE0": -0.06, "HISS": -0.07}, "imaginary_wavenumber_cm⁻¹": 86, "zero-point_change_eV": -0.07, "prefactor_THz": {"100 °C": 150.0, "250 °C": 120.0, "400 °C": 110.0}}], "rates": {"100 °C": {"prefactor_THz": 330.0, "log10_of_the_rate_per_second": {"r²SCAN": 4.6, "HSE06": 4.2, "DD-PBE0": 3.6, "HISS": 2.4, "HSE06, relaxed": 4.2}, "range_in_decades": 2.2}, "250 °C": {"prefactor_THz": 250.0, "log10_of_the_rate_per_second": {"r²SCAN": 7.2, "HSE06": 6.9, "DD-PBE0": 6.5, "HISS": 5.7, "HSE06, relaxed": 6.9}, "range_in_decades": 1.5}, "400 °C": {"prefactor_THz": 220.0, "log10_of_the_rate_per_second": {"r²SCAN": 8.7, "HSE06": 8.4, "DD-PBE0": 8.1, "HISS": 7.5, "HSE06, relaxed": 8.4}, "range_in_decades": 1.2}}, "notes": ["Its rates count the other saddle given too, while the barrier and the prefactor beside them are those of r²SCAN's highest alone. A height over it is from single points at both saddles, as the search left them, with spin tested only at a narrow gap. Relaxed HSE06 takes HSE06's."]}, {"hop": "the spare oxide ion moves on", "the_spare's_place_moves,_whichever_O_takes_it,_by_Å": 1.85, "saddles_on_the_way": 1, "film's_change": {"furthest_move": "O by 1.85 Å", "move_over_0.5_Å": "4 O and 1 Ga", "bonds_broken": "2 Ga–O and 1 Zn–O", "bonds_made": "2 Ga–O and 2 Zn–O"}, "saddle": {"its_unstable_mode_moves_most": "O", "moving_O's_metals": "Ga at 1.82 Å (5 O), Ga at 1.86 Å (5 O), Zn at 2.41 Å (6 O)", "atoms_within_3.5_Å_of_the_moving_O_xyz": "O 0.00 0.00 0.00; Ga 1.12 1.15 0.87; Ga -1.46 -1.01 0.56; O 2.37 0.09 -0.45; Zn 1.67 -1.66 0.52; O -0.27 -2.43 0.79; O -2.00 -1.10 -1.26; O -0.22 2.55 0.65; Ga 1.66 0.01 -2.17; O -2.16 0.30 1.72; Ga -1.99 1.86 0.76; O 0.54 1.15 2.70; O 1.06 -1.85 -2.13; Ga -0.75 -2.12 -2.15; O 1.69 2.01 -2.14", "imaginary_wavenumber_cm⁻¹": 130}, "end": {"it_is": "an oxide ion", "its_anions": [{"atom": "O", "its_metals_(and_how_many_O_each_has)": "Ga at 1.89 Å (5 O), Ga at 1.90 Å (5 O), Ga at 1.94 Å (5 O)", "Bader_charge_e": -1.32}]}, "end_over_the_start_eV": {"r²SCAN": 0.25, "HSE06": 0.3, "DD-PBE0": 0.37, "HISS": 0.52, "HSE06, relaxed": 0.3}, "barrier_eV": {"r²SCAN": 0.82, "HSE06": 0.84, "DD-PBE0": 0.88, "HISS": 0.97, "HSE06, relaxed": 0.84}, "barrier's_range_across_methods": {"eV": 0.16, "percent_of_their_mean": 18}, "zero-point_change_eV": -0.05, "rates": {"100 °C": {"prefactor_THz": 100.0, "log10_of_the_rate_per_second": {"r²SCAN": 3.0, "HSE06": 2.7, "DD-PBE0": 2.1, "HISS": 0.9, "HSE06, relaxed": 2.6}, "range_in_decades": 2.1}, "250 °C": {"prefactor_THz": 86.0, "log10_of_the_rate_per_second": {"r²SCAN": 6.1, "HSE06": 5.8, "DD-PBE0": 5.4, "HISS": 4.6, "HSE06, relaxed": 5.8}, "range_in_decades": 1.5}, "400 °C": {"prefactor_THz": 79.0, "log10_of_the_rate_per_second": {"r²SCAN": 7.8, "HSE06": 7.6, "DD-PBE0": 7.3, "HISS": 6.6, "HSE06, relaxed": 7.6}, "range_in_decades": 1.2}}}], "barriers_of_the_other_hops_that_were_found,_in_r²SCAN_at_the_lower_cutoff_eV": [0.93, 1.84, 2.06, 2.27], "notes": ["r²SCAN's search also met a minimum 0.81 eV under the start, with the defect 8.0 Å away and 8 of the atoms moved by over 0.5 Å."]}, {"charge": "0", "start": {"it_is": "a peroxide ion", "bonds": ["O–O at 1.486 Å"], "its_anions": [{"atom": "O", "its_metals_(and_how_many_O_each_has)": "Ga at 1.88 Å (4 O), Zn at 2.33 Å (6 O)", "Bader_charge_e": -0.72}, {"atom": "O", "its_metals_(and_how_many_O_each_has)": "Ga at 1.96 Å (5 O), Zn at 2.05 Å (6 O)", "Bader_charge_e": -0.72}]}, "other_charges'_lowest_forms,_with_electrons_at_the_conduction_edge": {"−1": {"away_Å": 3.5, "over_this_start,_with_that_move_but_no_barrier_eV": {"r²SCAN": -0.71, "HSE06": -0.83, "DD-PBE0": -1.44, "HISS": -1.41, "HSE06, relaxed": -0.86}}, "−2": {"away_Å": 3.5, "over_this_start,_with_that_move_but_no_barrier_eV": {"r²SCAN": -2.11, "HSE06": -2.63, "DD-PBE0": -3.78, "HISS": -3.64, "HSE06, relaxed": -2.66}}}, "search": "36 relaxations at neighbouring places, 19 NEBs and 29 saddles, some of which may be the same", "hops": [{"hop": "the O–O bond passes to another pair of O", "saddles_on_the_way": 1, "film's_change": {"furthest_move": "O by 2.03 Å", "move_over_0.5_Å": "3 O and 1 Ga", "bonds_broken": "2 Ga–O and 1 Zn–O", "bonds_made": "2 Ga–O"}, "saddle": {"its_unstable_mode_moves_most": "O", "bonds": ["O–O at 1.936 Å", "O–O at 1.871 Å"], "its_anions": [{"atom": "O", "its_metals_(and_how_many_O_each_has)": "Ga at 1.89 Å (5 O), Zn at 2.05 Å (6 O)", "Bader_charge_e": -0.66}, {"atom": "O", "its_metals_(and_how_many_O_each_has)": "Ga at 1.84 Å (4 O), Ga at 1.97 Å (5 O), Ga at 2.01 Å (6 O)", "Bader_charge_e": -1.1}, {"atom": "O", "its_metals_(and_how_many_O_each_has)": "Ga at 1.96 Å (5 O), Ga at 2.02 Å (5 O), Zn at 2.12 Å (6 O)", "Bader_charge_e": -1.04}], "moving_O's_metals": "Ga at 1.89 Å (5 O), Zn at 2.05 Å (6 O)", "atoms_within_3.5_Å_of_the_moving_O_xyz": "O 0.00 0.00 0.00; O 0.34 -0.88 1.61; Ga -1.05 -1.54 0.30; O -0.66 1.04 -1.50; Zn 0.03 1.21 1.65; O 2.20 -0.39 -1.43; O 2.01 1.58 1.07; Ga 2.76 0.22 0.19; O -2.00 0.70 1.82; Ga 0.82 0.33 -2.66; O -2.55 -0.95 -0.77; Ga -2.47 0.77 -1.36; O -0.51 2.85 0.54; O -0.20 -2.97 -0.49; Ga -0.10 2.92 -1.32; O 0.05 -1.39 -3.06; O 1.42 2.26 -2.22; O -2.07 -2.20 1.76", "imaginary_wavenumber_cm⁻¹": 290}, "end": {"it_is": "a peroxide ion", "bonds": ["O–O at 1.452 Å"], "its_anions": [{"atom": "O", "its_metals_(and_how_many_O_each_has)": "Ga at 1.86 Å (4 O), Ga at 1.96 Å (5 O)", "Bader_charge_e": -0.74}, {"atom": "O", "its_metals_(and_how_many_O_each_has)": "Ga at 1.97 Å (6 O), Ga at 2.10 Å (5 O)", "Bader_charge_e": -0.67}]}, "end_over_the_start_eV": {"r²SCAN": 0.1, "HSE06": 0.03, "DD-PBE0": -0.02, "HISS": -0.11, "HSE06, relaxed": 0.03}, "barrier_eV": {"r²SCAN": 0.93, "HSE06": 1.25, "DD-PBE0": 1.35, "HISS": 1.49, "HSE06, relaxed": 1.25}, "barrier's_range_across_methods": {"eV": 0.57, "percent_of_their_mean": 45}, "zero-point_change_eV": -0.02, "rates": {"100 °C": {"prefactor_THz": 5.1, "log10_of_the_rate_per_second": {"r²SCAN": 0.2, "HSE06": -4.2, "DD-PBE0": -5.5, "HISS": -7.4, "HSE06, relaxed": -4.2}, "range_in_decades": 7.6}, "250 °C": {"prefactor_THz": 4.8, "log10_of_the_rate_per_second": {"r²SCAN": 3.8, "HSE06": 0.6, "DD-PBE0": -0.3, "HISS": -1.7, "HSE06, relaxed": 0.6}, "range_in_decades": 5.4}, "400 °C": {"prefactor_THz": 4.6, "log10_of_the_rate_per_second": {"r²SCAN": 5.7, "HSE06": 3.3, "DD-PBE0": 2.6, "HISS": 1.5, "HSE06, relaxed": 3.3}, "range_in_decades": 4.2}}}], "barriers_of_the_other_hops_that_were_found,_in_r²SCAN_at_the_lower_cutoff_eV": [1.6, 1.67, 1.75, 2.15], "notes": ["In r²SCAN, HSE06, DD-PBE0, HISS and relaxed HSE06, another charge's lowest form lies under the top of every hop that was found, so it may sooner change its charge in a film that has free electrons. Doing so in place may take more."]}], "note_on_the_runs": "A run of rough relaxations has up to four, with the time of all and the steps of the longest.", "run_times": ["rough r²SCAN relaxations of a search, in our DFT code, 15 runs (175 atoms): 226 to 2,846 s each on 4 vCPUs (AMD EPYC, Intel Xeon).", "rough r²SCAN bands, with their saddles and descents, in our DFT code, 41 runs (175 atoms): 578 to 12,593 s each on 4 vCPUs (AMD EPYC, Intel Xeon).", "r²SCAN saddle search and single point, in our DFT code, 3 runs (175 atoms): 198 to 283 s each on 8 vCPUs (AMD EPYC).", "single points in HSE06, DD-PBE0, HISS, with the search for lower states, in our DFT code, 6 runs (175 atoms): 38 to 52 s each on one H100.", "HSE06 saddle search and single point, in our DFT code, 3 runs (175 atoms): 26 to 29 s each on one H100.", "r²SCAN relaxation and single point, in our DFT code, 3 runs (175 atoms): 165 to 364 s each on 8 vCPUs (AMD EPYC, Intel Xeon).", "HSE06 relaxation and single point, in our DFT code, 3 runs (175 atoms): 20 to 25 s each on one H100.", "the whole cell's rough r²SCAN force constants, by finite differences, in our DFT code, 6 runs (175 atoms): 185 to 207 s each on one H100.", "single points in r²SCAN, HSE06, DD-PBE0, HISS, with the search for lower states, in our DFT code, 2 runs (175 atoms): 45 to 51 s each on one H100."]}